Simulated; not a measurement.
{"series": "Ordered monolayers: R = phenyl; bare monoclinic HfO₂(-111); 2.29 molecules per nm²", "what_changes": "the head", "about": "These values are gathered from the members' own records, and the series may have further members that aren't given here. A pair of members is compared in the methods that have both. The methods disagree on it if two put it in opposite orders, each by more than any stated margin, and it's otherwise too close to tell if one is within that margin. Signs are counted likewise. A percentage is null where the mean size is within the margin. Agreement between methods doesn't show that they're right.", "quantities": [{"quantity": "the energy of the equation, per molecule, in eV", "methods_and_checks": ["Plane-wave PAW DFT in VASP 6.6.1, at 0 K with no vibrations. rev-vdW-DF2 relaxed the structures, and r²SCAN+rVV10, optB88-vdW and BEEF-vdW are single points on those. These calculations missed our marks against measured monolayers, as their changes of work function are off by 69 to 87%, mostly too negative, and their energies are unchecked. A second, harder search of 55 random layers found a packing over 0.1 eV lower for 3 of them, by up to 0.3 eV (16%). It moved their changes of work function, which depend strongly on the packing, by about 0.14 eV (12%) on average, and by up to 1.6 eV."], "members": [{"member": "R–COOH → RCOO* + H*", "rev-vdW-DF2": -2.73, "r²SCAN+rVV10": -3.06, "optB88-vdW": -2.89, "BEEF-vdW": -2.33}, {"member": "R–NH₂ → RNH₂*", "rev-vdW-DF2": -1.63, "r²SCAN+rVV10": -1.8, "optB88-vdW": -1.83, "BEEF-vdW": -1.22}, {"member": "R–PO(OH)₂ → RPO₃H* + H*", "note": "Protons moved as it relaxed. In each cell the molecules have given 2 to the face, where by the equation they give 1. The values are of the relaxed structure.", "rev-vdW-DF2": -3.81, "r²SCAN+rVV10": -4.25, "optB88-vdW": -3.98, "BEEF-vdW": -3.17}, {"member": "R–SH → RS* + H*", "rev-vdW-DF2": -2.01, "r²SCAN+rVV10": -2.29, "optB88-vdW": -2.15, "BEEF-vdW": -1.47}, {"member": "R–SO₃H → RSO₃* + H*", "rev-vdW-DF2": -3.48, "r²SCAN+rVV10": -3.87, "optB88-vdW": -3.76, "BEEF-vdW": -2.93}], "agreement": {"margin": 0.1, "all methods": {"on_each_member's_sign": {"agree": 5, "disagree": 0}, "on_each_pair's_order": {"agree": 10, "disagree": 0}}, "r²SCAN+rVV10 against rev-vdW-DF2": {"on_each_member's_sign": {"agree": 5, "disagree": 0}, "on_each_pair's_order": {"agree": 10, "disagree": 0}, "mean_difference": -0.322, "mean_absolute_difference_as_percent_of_the_mean_size": 11.8, "mean_absolute_difference_in_changes_between_members_as_percent_of_their_mean_size": 11.1}, "optB88-vdW against rev-vdW-DF2": {"on_each_member's_sign": {"agree": 5, "disagree": 0}, "on_each_pair's_order": {"agree": 10, "disagree": 0}, "mean_difference": -0.19, "mean_absolute_difference_as_percent_of_the_mean_size": 7.0, "mean_absolute_difference_in_changes_between_members_as_percent_of_their_mean_size": 5.5}, "BEEF-vdW against rev-vdW-DF2": {"on_each_member's_sign": {"agree": 5, "disagree": 0}, "on_each_pair's_order": {"agree": 10, "disagree": 0}, "mean_difference": 0.508, "mean_absolute_difference_as_percent_of_the_mean_size": 18.6, "mean_absolute_difference_in_changes_between_members_as_percent_of_their_mean_size": 10.6}}}, {"quantity": "the change of work function, in eV", "methods_and_checks": ["Plane-wave PAW DFT in VASP 6.6.1, at 0 K with no vibrations. rev-vdW-DF2 relaxed the structures, and r²SCAN+rVV10, optB88-vdW and BEEF-vdW are single points on those. These calculations missed our marks against measured monolayers, as their changes of work function are off by 69 to 87%, mostly too negative, and their energies are unchecked. A second, harder search of 55 random layers found a packing over 0.1 eV lower for 3 of them, by up to 0.3 eV (16%). It moved their changes of work function, which depend strongly on the packing, by about 0.14 eV (12%) on average, and by up to 1.6 eV."], "members": [{"member": "R–COOH → RCOO* + H*", "rev-vdW-DF2": -1.87, "r²SCAN+rVV10": -1.89, "optB88-vdW": -1.88, "BEEF-vdW": -1.79}, {"member": "R–NH₂ → RNH₂*", "rev-vdW-DF2": -1.23, "r²SCAN+rVV10": -1.23, "optB88-vdW": -1.24, "BEEF-vdW": -1.21}, {"member": "R–PO(OH)₂ → RPO₃H* + H*", "note": "Protons moved as it relaxed. In each cell the molecules have given 2 to the face, where by the equation they give 1. The values are of the relaxed structure.", "rev-vdW-DF2": -1.47, "r²SCAN+rVV10": -1.43, "optB88-vdW": -1.47, "BEEF-vdW": -1.35}, {"member": "R–SH → RS* + H*", "rev-vdW-DF2": -0.74, "r²SCAN+rVV10": -0.71, "optB88-vdW": -0.73, "BEEF-vdW": -0.66}, {"member": "R–SO₃H → RSO₃* + H*", "rev-vdW-DF2": -0.46, "r²SCAN+rVV10": -0.42, "optB88-vdW": -0.46, "BEEF-vdW": -0.38}], "agreement": {"margin": 0.3, "all methods": {"on_each_member's_sign": {"agree": 5, "disagree": 0}, "on_each_pair's_order": {"agree": 8, "disagree": 0, "too_close_to_tell": 2}}, "r²SCAN+rVV10 against rev-vdW-DF2": {"on_each_member's_sign": {"agree": 5, "disagree": 0}, "on_each_pair's_order": {"agree": 8, "disagree": 0, "too_close_to_tell": 2}, "mean_difference": 0.018, "mean_absolute_difference_as_percent_of_the_mean_size": 2.3, "mean_absolute_difference_in_changes_between_members_as_percent_of_their_mean_size": 4.5}, "optB88-vdW against rev-vdW-DF2": {"on_each_member's_sign": {"agree": 5, "disagree": 0}, "on_each_pair's_order": {"agree": 8, "disagree": 0, "too_close_to_tell": 2}, "mean_difference": -0.002, "mean_absolute_difference_as_percent_of_the_mean_size": 0.5, "mean_absolute_difference_in_changes_between_members_as_percent_of_their_mean_size": 1.4}, "BEEF-vdW against rev-vdW-DF2": {"on_each_member's_sign": {"agree": 5, "disagree": 0}, "on_each_pair's_order": {"agree": 8, "disagree": 0, "too_close_to_tell": 2}, "mean_difference": 0.076, "mean_absolute_difference_as_percent_of_the_mean_size": 6.6, "mean_absolute_difference_in_changes_between_members_as_percent_of_their_mean_size": 5.6}}}]}